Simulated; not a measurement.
{"series": "Diffusion of Pd along interfaces of Ru (hcp)", "what_changes": "the liner or cap", "about": "These values are gathered from the members' own records, and the series may have further members that aren't given here. A pair of members is compared in the methods that have both. The methods disagree on it if two put it in opposite orders, each by more than any stated margin, and it's otherwise too close to tell if one is within that margin. Signs are counted likewise. A percentage is null where the mean size is within the margin. Agreement between methods doesn't show that they're right.", "quantities": [{"quantity": "activation energy in the easiest direction, in eV", "methods_and_checks": ["r²SCAN forms and saddles in the DFT code, from a learned potential's search, with the other methods as single points on those structures, scaled to their own lattices. They're at 0 K, with one defect in a small periodic cell. Each activation energy counts from the lowest state in its own cell, so an interface that binds the mover can have a higher one than the crystal and still carry more. H, B, C, N and O were made to travel only as interstitials. Guests weren't tried inside the liner or cap. This sort missed its lab check, of activation energies along wires' interfaces. Differences between liners or caps were off by 0.39 eV, or 128% of their measured size. Real liners and caps are often amorphous, and ours are crystals."], "members": [{"member": "coincidence interface of Ru(0001) with Ti-terminated TiN(111)", "r²SCAN": 3.94, "PBEsol": 4.17, "RPBE": 3.66}, {"member": "coincidence interface of Ru(0001) with β-Si3N4(0001)", "note": "For Pd in place of Ru, with one Ru vacancy, at the interface: the final single point at its highest point along [2-1-10] is magnetic, which lowers it by 0.07 eV in r²SCAN, and it wasn't relaxed in that state.", "r²SCAN": 3.65, "PBEsol": 4.01, "RPBE": 3.41}], "agreement": {"margin": 0.05, "all methods": {"on_each_member's_sign": {"agree": 2, "disagree": 0}, "on_each_pair's_order": {"agree": 1, "disagree": 0}}, "PBEsol against r²SCAN": {"on_each_member's_sign": {"agree": 2, "disagree": 0}, "on_each_pair's_order": {"agree": 1, "disagree": 0}, "mean_difference": 0.295, "mean_absolute_difference_as_percent_of_the_mean_size": 7.8, "mean_absolute_difference_in_changes_between_members_as_percent_of_their_mean_size": 44.8}, "RPBE against r²SCAN": {"on_each_member's_sign": {"agree": 2, "disagree": 0}, "on_each_pair's_order": {"agree": 1, "disagree": 0}, "mean_difference": -0.26, "mean_absolute_difference_as_percent_of_the_mean_size": 6.9, "mean_absolute_difference_in_changes_between_members_as_percent_of_their_mean_size": 13.8}}}, {"quantity": "segregation energy of the lowest state, in eV (negative where it's bound)", "methods_and_checks": ["r²SCAN forms and saddles in the DFT code, from a learned potential's search, with the other methods as single points on those structures, scaled to their own lattices. They're at 0 K, with one defect in a small periodic cell. Each activation energy counts from the lowest state in its own cell, so an interface that binds the mover can have a higher one than the crystal and still carry more. H, B, C, N and O were made to travel only as interstitials. Guests weren't tried inside the liner or cap. This sort missed its lab check, of activation energies along wires' interfaces. Differences between liners or caps were off by 0.39 eV, or 128% of their measured size. Real liners and caps are often amorphous, and ours are crystals."], "members": [{"member": "coincidence interface of Ru(0001) with Ti-terminated TiN(111)", "r²SCAN": -0.61, "PBEsol": -0.61, "RPBE": -0.57}, {"member": "coincidence interface of Ru(0001) with β-Si3N4(0001)", "note": "For Pd in place of Ru, with one Ru vacancy, at the interface: the final single point at its highest point along [2-1-10] is magnetic, which lowers it by 0.07 eV in r²SCAN, and it wasn't relaxed in that state.", "r²SCAN": -0.88, "PBEsol": -0.83, "RPBE": -0.83}], "agreement": {"margin": 0.05, "all methods": {"on_each_member's_sign": {"agree": 2, "disagree": 0}, "on_each_pair's_order": {"agree": 1, "disagree": 0}}, "PBEsol against r²SCAN": {"on_each_member's_sign": {"agree": 2, "disagree": 0}, "on_each_pair's_order": {"agree": 1, "disagree": 0}, "mean_difference": 0.025, "mean_absolute_difference_as_percent_of_the_mean_size": 3.4, "mean_absolute_difference_in_changes_between_members_as_percent_of_their_mean_size": 18.5}, "RPBE against r²SCAN": {"on_each_member's_sign": {"agree": 2, "disagree": 0}, "on_each_pair's_order": {"agree": 1, "disagree": 0}, "mean_difference": 0.045, "mean_absolute_difference_as_percent_of_the_mean_size": 6.0, "mean_absolute_difference_in_changes_between_members_as_percent_of_their_mean_size": 3.7}}}, {"quantity": "activation energy in the easiest direction less the perfect crystal's, in eV", "methods_and_checks": ["r²SCAN forms and saddles in the DFT code, from a learned potential's search, with the other methods as single points on those structures, scaled to their own lattices. They're at 0 K, with one defect in a small periodic cell. Each activation energy counts from the lowest state in its own cell, so an interface that binds the mover can have a higher one than the crystal and still carry more. H, B, C, N and O were made to travel only as interstitials. Guests weren't tried inside the liner or cap. This sort missed its lab check, of activation energies along wires' interfaces. Differences between liners or caps were off by 0.39 eV, or 128% of their measured size. Real liners and caps are often amorphous, and ours are crystals."], "members": [{"member": "coincidence interface of Ru(0001) with Ti-terminated TiN(111)", "r²SCAN": -1.03, "PBEsol": -1.12, "RPBE": -0.97}, {"member": "coincidence interface of Ru(0001) with β-Si3N4(0001)", "note": "For Pd in place of Ru, with one Ru vacancy, at the interface: the final single point at its highest point along [2-1-10] is magnetic, which lowers it by 0.07 eV in r²SCAN, and it wasn't relaxed in that state.", "r²SCAN": -1.33, "PBEsol": -1.28, "RPBE": -1.22}], "agreement": {"margin": 0.05, "all methods": {"on_each_member's_sign": {"agree": 2, "disagree": 0}, "on_each_pair's_order": {"agree": 1, "disagree": 0}}, "PBEsol against r²SCAN": {"on_each_member's_sign": {"agree": 2, "disagree": 0}, "on_each_pair's_order": {"agree": 1, "disagree": 0}, "mean_difference": -0.02, "mean_absolute_difference_as_percent_of_the_mean_size": 5.9, "mean_absolute_difference_in_changes_between_members_as_percent_of_their_mean_size": 46.7}, "RPBE against r²SCAN": {"on_each_member's_sign": {"agree": 2, "disagree": 0}, "on_each_pair's_order": {"agree": 1, "disagree": 0}, "mean_difference": 0.085, "mean_absolute_difference_as_percent_of_the_mean_size": 7.2, "mean_absolute_difference_in_changes_between_members_as_percent_of_their_mean_size": 16.7}}}, {"quantity": "activation energy of that mover's dilute flux in the easiest direction less the perfect crystal's, in eV (with the segregation energy counted)", "methods_and_checks": ["r²SCAN forms and saddles in the DFT code, from a learned potential's search, with the other methods as single points on those structures, scaled to their own lattices. They're at 0 K, with one defect in a small periodic cell. Each activation energy counts from the lowest state in its own cell, so an interface that binds the mover can have a higher one than the crystal and still carry more. H, B, C, N and O were made to travel only as interstitials. Guests weren't tried inside the liner or cap. This sort missed its lab check, of activation energies along wires' interfaces. Differences between liners or caps were off by 0.39 eV, or 128% of their measured size. Real liners and caps are often amorphous, and ours are crystals."], "members": [{"member": "coincidence interface of Ru(0001) with Ti-terminated TiN(111)", "r²SCAN": -1.65, "PBEsol": -1.73, "RPBE": -1.54}, {"member": "coincidence interface of Ru(0001) with β-Si3N4(0001)", "note": "For Pd in place of Ru, with one Ru vacancy, at the interface: the final single point at its highest point along [2-1-10] is magnetic, which lowers it by 0.07 eV in r²SCAN, and it wasn't relaxed in that state.", "r²SCAN": -2.21, "PBEsol": -2.11, "RPBE": -2.05}], "agreement": {"margin": 0.05, "all methods": {"on_each_member's_sign": {"agree": 2, "disagree": 0}, "on_each_pair's_order": {"agree": 1, "disagree": 0}}, "PBEsol against r²SCAN": {"on_each_member's_sign": {"agree": 2, "disagree": 0}, "on_each_pair's_order": {"agree": 1, "disagree": 0}, "mean_difference": 0.01, "mean_absolute_difference_as_percent_of_the_mean_size": 4.7, "mean_absolute_difference_in_changes_between_members_as_percent_of_their_mean_size": 32.1}, "RPBE against r²SCAN": {"on_each_member's_sign": {"agree": 2, "disagree": 0}, "on_each_pair's_order": {"agree": 1, "disagree": 0}, "mean_difference": 0.135, "mean_absolute_difference_as_percent_of_the_mean_size": 7.0, "mean_absolute_difference_in_changes_between_members_as_percent_of_their_mean_size": 8.9}}}]}